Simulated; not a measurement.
{"subject": "Diffusion of the Si vacancy along the (112)[1-10] symmetric tilt boundary of WSi2 (C11b)", "series": ["Vacancies, alone or with a guest, diffusing along the (112)[1-10] symmetric tilt boundary of WSi2 (C11b), in which the moving element changes", "Diffusion of the Si vacancy along grain boundaries of WSi2 (C11b), in which the boundary changes"], "method": "Plane-wave PAW r²SCAN, at a cutoff of 330 eV, with no spin–orbit coupling, zero-point energy, tunnelling or entropy. The periodic cell has 168 sites and one defect, 9.1 Å from its images. Its size is fixed, as are the atoms at its second boundary, 14.1 Å away. The perfect crystal's cell has 81 sites, and meshes that are about as dense. A learned potential proposed the defect's forms and the hops between them, some of several atoms at once, within about 4.5 Å of the boundary. An optimiser of ours then relaxed on r²SCAN's forces the forms that might be lowest, and the forms and saddles of the lowest routes, aiming at 0.03 eV/Å, on 5 k-points and with a Gaussian smearing of 0.25 eV. Those runs had no spin. Hops in which atoms pass from site to site in a ring round the cell, or that take an antisite about half its width from the rest of the defect, were left out. Each relaxed hop was traced from end to end, in steps that move no atom by more than about 1 Å, so a short one may have no points but its ends and its top. No frequencies were calculated. Each energy is a single point on 24 k-points, with a search for lower electronic states, extrapolated from a smearing of 0.15 eV. There the program solves a few k-points and interpolates to the rest, and the search's trials take a coarser mesh. The other methods are such single points on r²SCAN's deciding structures, on 24 k-points, scaled to their own volume of WSi2: PBEsol (330 eV, lengths × 0.9988) and RPBE (330 eV, lengths × 1.011). Lengths, charges and moments are r²SCAN's. A route is a chain of hops that carries the defect on without end, at least partly along the named direction, and its migration barrier is its highest point over that defect's lowest form. Either element could hop into the vacancy, making antisites near it (up to three in the search's starts), so the defect is any such group that lacks one Si atom, and it travels whole. Routes that need a second vacancy are left out. The clean boundary has the crystal's composition, and a strongly bound defect may mean that a real one doesn't. Each migration barrier counts from the lowest state in its own cell, so where the boundary binds the mover it can have a higher one than the crystal and still carry more.", "known_errors": "In random cases without a gap, a second search, twice as hard and on another potential, changed the easiest direction's value by 0.03 eV on average (2% of the mean value), and by over 0.1 eV in 4 of 32, and the other direction's by 0.02 eV on average (1% of the mean value), and by over 0.1 eV in 3 of 32. In tests, mostly of metals' grain boundaries, a new search in a cell of about twice the area changed the easiest direction's value by 0.15 eV on average (8% of the mean value), and by over 0.1 eV in 7 of 12, and the other direction's by 0.13 eV on average (6% of the mean value), and by over 0.1 eV in 3 of 11. One ordered boundary or interface at 0 K isn't a real one, which is more disordered and has many routes. In MoSi2 and WSi2 a defect's energy can converge slowly with the cell's size. So a weak binding's sign may differ at a lower coverage. For Si sites at this twin the two cells' errors mostly cancel, so the perfect crystal's usual cell is kept. ", "lab_check": "Too few measurements could be compared to pass or fail our migration barriers in conducting compounds. The mean error of r²SCAN was 1.56 eV for 3 loosely measured activation energies of guests in films of TiN (205% of their size, with all of ours too high). Such measurements disagree widely, and a film may have open gaps between its grains.", "clean_boundary": {"method": "r²SCAN", "crystal": "C11b", "disorientation_deg": 60.27, "energy_J_m2": 1.663, "excess_volume_A": 0.39, "work_of_separation_J_m2": 3.43, "roomiest_hole_radius_A": 2.3, "roomiest_hole_radius_in_the_bulk_A": 1.74, "repeat_in_coincidence_cells": 1, "found_by": "A search of 8,055 trials on interatomic potentials, ranked by the learned PET-MAD, varied the grains' slide, the boundary's number of atoms and its repeat, at the crystal's composition. r²SCAN relaxed the lowest candidates, and this is the lowest of those that ended soundly, or the simplest that ties with it. Another form lies within 3% of its energy."}, "in_the_perfect_crystal": [{"defect": "the Si vacancy", "searched": {"PET-MAD": {"starts": 284, "forms": 251, "paths": 24}, "r²SCAN": {"forms": 8, "paths": 1}}, "forms": [{"form": "A", "emptiest_Si_site_before_it_was_emptied": {"neighbours_A": {"Si": [2.58, 2.63, 2.63, 2.63, 2.63, 3.21, 3.21, 3.21, 3.21], "W": [2.61, 2.61, 2.61, 2.61, 2.61]}, "next_atom_beyond_those_A": 4.12, "Voronoi_volume_A3": 13.4}, "nearest_atom_to_that_site_now_A": 2.44, "over_the_lowest_form_eV": {"r²SCAN": 0.0}}, {"form": "B", "antisites": ["W on Si, 2.6 Å from the empty site"], "element_of_the_empty_site": "W", "emptiest_W_site_before_it_was_emptied": {"neighbours_A": {"Si": [2.61, 2.61, 2.61, 2.61, 2.61, 2.61, 2.61, 2.61, 2.61, 2.61], "W": [3.21, 3.21, 3.21, 3.21]}, "next_atom_beyond_those_A": 4.14, "Voronoi_volume_A3": 13.4}, "nearest_atom_to_that_site_now_A": 2.03, "over_the_lowest_form_eV": {"r²SCAN": 3.32}}, {"form": "C", "antisites": ["Si on W, 2.6 Å from the empty site"], "atoms_between_sites": ["W"], "element_of_the_empty_site": "Si", "emptiest_Si_site_before_it_was_emptied": {"neighbours_A": {"Si": [2.58, 2.63, 2.63, 2.63, 2.63, 3.21, 3.21, 3.21, 3.21], "W": [2.61, 2.61, 2.61, 2.61, 2.61]}, "next_atom_beyond_those_A": 4.12, "Voronoi_volume_A3": 13.4}, "nearest_atom_to_that_site_now_A": 1.93, "host_atoms_well_off_their_sites": 1, "over_the_lowest_form_eV": {"r²SCAN": 3.85}}, {"form": "D", "antisites": ["Si on W, 2.6 Å from the empty site"], "atoms_between_sites": ["W"], "element_of_the_empty_site": "Si", "emptiest_Si_site_before_it_was_emptied": {"neighbours_A": {"Si": [2.58, 2.63, 2.63, 2.63, 2.63, 3.21, 3.21, 3.21, 3.21], "W": [2.61, 2.61, 2.61, 2.61, 2.61]}, "next_atom_beyond_those_A": 4.12, "Voronoi_volume_A3": 13.4}, "nearest_atom_to_that_site_now_A": 1.94, "over_the_lowest_form_eV": {"r²SCAN": 4.35}}, {"form": "E", "antisites": ["Si on W, 2.6 Å from the empty site"], "atoms_between_sites": ["W"], "element_of_the_empty_site": "Si", "emptiest_Si_site_before_it_was_emptied": {"neighbours_A": {"Si": [2.58, 2.63, 2.63, 2.63, 2.63, 3.21, 3.21, 3.21, 3.21], "W": [2.61, 2.61, 2.61, 2.61, 2.61]}, "next_atom_beyond_those_A": 4.12, "Voronoi_volume_A3": 13.4}, "nearest_atom_to_that_site_now_A": 2.13, "over_the_lowest_form_eV": {"r²SCAN": 4.54}}, {"form": "F", "antisites": ["Si on W, 2.6 Å from the empty site"], "atoms_between_sites": ["W"], "element_of_the_empty_site": "Si", "emptiest_Si_site_before_it_was_emptied": {"neighbours_A": {"Si": [2.58, 2.63, 2.63, 2.63, 2.63, 3.21, 3.21, 3.21, 3.21], "W": [2.61, 2.61, 2.61, 2.61, 2.61]}, "next_atom_beyond_those_A": 4.12, "Voronoi_volume_A3": 13.4}, "nearest_atom_to_that_site_now_A": 1.81, "host_atoms_well_off_their_sites": 1, "over_the_lowest_form_eV": {"r²SCAN": 4.54}}, {"form": "G", "antisites": ["Si on W, 2.6 Å from the empty site", "W on Si, 3.2 Å from the empty site"], "element_of_the_empty_site": "Si", "emptiest_Si_site_before_it_was_emptied": {"neighbours_A": {"Si": [2.58, 2.63, 2.63, 2.63, 2.63, 3.21, 3.21, 3.21, 3.21], "W": [2.61, 2.61, 2.61, 2.61, 2.61]}, "next_atom_beyond_those_A": 4.12, "Voronoi_volume_A3": 13.4}, "nearest_atom_to_that_site_now_A": 2.45, "over_the_lowest_form_eV": {"r²SCAN": 4.71}}], "main_hops": [{"hop": 1, "between_forms": ["A", "A"], "atoms_that_move_A": [["Si", 2.33]], "Si_at_the_top": {"neighbours_A": {"W": [2.36, 2.36], "Si": [2.54, 2.54, 2.66, 2.66]}, "next_atom_beyond_those_A": 3.16, "Voronoi_volume_A3": 16.4, "Bader_charge_e": 0.13}, "top_over_its_two_ends_eV": {"r²SCAN": [0.68, 0.68]}, "top_over_the_lowest_form_eV": {"r²SCAN": 0.68}}], "lowest_route_in_any_direction": {"hops_in_a_repeat": 2, "repeat_A": 3.21, "highest_hop": 1, "migration_barrier_eV": {"r²SCAN": 0.68, "PBEsol": 0.67, "RPBE": 0.62}}}], "at_the_boundary": [{"defect": "the Si vacancy", "searched": {"PET-MAD": {"starts": 786, "forms": 271, "paths": 1222}, "r²SCAN": {"forms": 16, "paths": 18, "further_tops_looked_at": 38}}, "forms": [{"form": "A", "emptiest_Si_site_before_it_was_emptied": {"height_A": 1.12, "neighbours_A": {"Si": [2.24, 2.44, 2.61, 2.61, 3.0, 3.0], "W": [2.46, 2.56, 2.73, 2.73]}, "next_atom_beyond_those_A": 3.58, "Voronoi_volume_A3": 14.0}, "nearest_atom_to_that_site_now_A": 1.61, "over_the_lowest_form_eV": {"r²SCAN": 0.0}}, {"form": "B", "emptiest_Si_site_before_it_was_emptied": {"height_A": 1.12, "neighbours_A": {"Si": [2.24, 2.44, 2.61, 2.61, 3.0, 3.0], "W": [2.46, 2.56, 2.73, 2.73]}, "next_atom_beyond_those_A": 3.58, "Voronoi_volume_A3": 14.0}, "nearest_atom_to_that_site_now_A": 1.13, "host_atoms_well_off_their_sites": 1, "over_the_lowest_form_eV": {"r²SCAN": 0.02}}, {"form": "C", "emptiest_Si_site_before_it_was_emptied": {"height_A": 1.12, "neighbours_A": {"Si": [2.24, 2.44, 2.61, 2.61, 3.0, 3.0], "W": [2.46, 2.56, 2.73, 2.73]}, "next_atom_beyond_those_A": 3.58, "Voronoi_volume_A3": 14.0}, "nearest_atom_to_that_site_now_A": 1.36, "host_atoms_well_off_their_sites": 3, "over_the_lowest_form_eV": {"r²SCAN": 0.08}}, {"form": "D", "emptiest_Si_site_before_it_was_emptied": {"height_A": 1.12, "neighbours_A": {"Si": [2.24, 2.44, 2.61, 2.61, 3.0, 3.0], "W": [2.46, 2.56, 2.73, 2.73]}, "next_atom_beyond_those_A": 3.58, "Voronoi_volume_A3": 14.0}, "nearest_atom_to_that_site_now_A": 1.62, "host_atoms_well_off_their_sites": 2, "over_the_lowest_form_eV": {"r²SCAN": 0.15}}, {"form": "E", "emptiest_Si_site_before_it_was_emptied": {"height_A": 1.12, "neighbours_A": {"Si": [2.24, 2.44, 2.61, 2.61, 3.0, 3.0], "W": [2.46, 2.56, 2.73, 2.73]}, "next_atom_beyond_those_A": 3.58, "Voronoi_volume_A3": 14.0}, "nearest_atom_to_that_site_now_A": 1.64, "host_atoms_well_off_their_sites": 2, "over_the_lowest_form_eV": {"r²SCAN": 0.15}}, {"form": "F", "emptiest_Si_site_before_it_was_emptied": {"height_A": 1.12, "neighbours_A": {"Si": [2.24, 2.44, 2.61, 2.61, 3.0, 3.0], "W": [2.46, 2.56, 2.73, 2.73]}, "next_atom_beyond_those_A": 3.58, "Voronoi_volume_A3": 14.0}, "nearest_atom_to_that_site_now_A": 1.72, "host_atoms_well_off_their_sites": 2, "over_the_lowest_form_eV": {"r²SCAN": 0.47}}, {"form": "G", "emptiest_Si_site_before_it_was_emptied": {"height_A": 1.12, "neighbours_A": {"Si": [2.24, 2.44, 2.61, 2.61, 3.0, 3.0], "W": [2.46, 2.56, 2.73, 2.73]}, "next_atom_beyond_those_A": 3.58, "Voronoi_volume_A3": 14.0}, "nearest_atom_to_that_site_now_A": 1.6, "host_atoms_well_off_their_sites": 5, "over_the_lowest_form_eV": {"r²SCAN": 0.54}}, {"form": "H", "emptiest_Si_site_before_it_was_emptied": {"height_A": 1.12, "neighbours_A": {"Si": [2.24, 2.44, 2.61, 2.61, 3.0, 3.0], "W": [2.46, 2.56, 2.73, 2.73]}, "next_atom_beyond_those_A": 3.58, "Voronoi_volume_A3": 14.0}, "nearest_atom_to_that_site_now_A": 1.72, "host_atoms_well_off_their_sites": 4, "over_the_lowest_form_eV": {"r²SCAN": 0.66}}, {"form": "I", "emptiest_Si_site_before_it_was_emptied": {"height_A": 3.56, "neighbours_A": {"Si": [2.44, 2.56, 2.56, 2.65, 2.65], "W": [2.55, 2.6, 2.6, 2.62, 2.63]}, "next_atom_beyond_those_A": 3.15, "Voronoi_volume_A3": 13.0}, "nearest_atom_to_that_site_now_A": 2.1, "over_the_lowest_form_eV": {"r²SCAN": 0.69}}, {"form": "J", "emptiest_Si_site_before_it_was_emptied": {"height_A": 1.12, "neighbours_A": {"Si": [2.24, 2.44, 2.61, 2.61, 3.0, 3.0], "W": [2.46, 2.56, 2.73, 2.73]}, "next_atom_beyond_those_A": 3.58, "Voronoi_volume_A3": 14.0}, "nearest_atom_to_that_site_now_A": 1.54, "host_atoms_well_off_their_sites": 5, "over_the_lowest_form_eV": {"r²SCAN": 1.06}}, {"form": "K", "emptiest_Si_site_before_it_was_emptied": {"height_A": 1.34, "neighbours_A": {"W": [2.59, 2.64, 2.64, 2.66, 2.76], "Si": [2.6, 2.61, 2.61, 2.68, 2.74]}, "next_atom_beyond_those_A": 3.4, "Voronoi_volume_A3": 14.6}, "nearest_atom_to_that_site_now_A": 1.73, "host_atoms_well_off_their_sites": 4, "over_the_lowest_form_eV": {"r²SCAN": 1.18}}], "main_hops": [{"hop": 1, "between_forms": ["K", "H"], "atoms_that_move_A": [["Si", 1.77]], "Si_at_the_top": {"height_A": 1.18, "neighbours_A": {"Si": [2.29, 2.39, 2.72, 2.81], "W": [2.47, 2.53, 2.56]}, "next_atom_beyond_those_A": 2.99, "Voronoi_volume_A3": 15.6, "Bader_charge_e": -0.09}, "top": "Its higher end, as no barrier was found between the two.", "top_over_its_two_ends_eV": {"r²SCAN": [0.0, 0.51]}, "top_over_the_lowest_form_eV": {"r²SCAN": 1.18}}, {"hop": 2, "between_forms": ["A", "A"], "atoms_that_move_A": [["Si", 2.49], ["Si", 2.49]], "Si_at_the_top": {"height_A": 1.31, "neighbours_A": {"Si": [2.4, 2.44, 2.53, 2.74], "W": [2.42, 2.47, 2.8]}, "next_atom_beyond_those_A": 3.08, "Voronoi_volume_A3": 15.6}, "top_over_its_two_ends_eV": {"r²SCAN": [1.31, 1.31]}, "top_over_the_lowest_form_eV": {"r²SCAN": 1.31}}, {"hop": 3, "between_forms": ["E", "K"], "atoms_that_move_A": [["Si", 2.04], ["Si", 1.76], ["Si", 1.39]], "Si_at_the_top": {"height_A": 1.29, "neighbours_A": {"W": [2.41, 2.47, 2.74], "Si": [2.41, 2.41, 2.56, 2.68]}, "next_atom_beyond_those_A": 3.06, "Voronoi_volume_A3": 15.2, "Bader_charge_e": -0.08}, "top_over_its_two_ends_eV": {"r²SCAN": [1.26, 0.23]}, "top_over_the_lowest_form_eV": {"r²SCAN": 1.41}}, {"hop": 4, "between_forms": ["J", "G"], "atoms_that_move_A": [["Si", 1.98], ["Si", 1.15]], "Si_at_the_top": {"height_A": 0.02, "neighbours_A": {"W": [2.29, 2.3, 2.34, 2.35], "Si": [2.52]}, "next_atom_beyond_those_A": 3.09, "Voronoi_volume_A3": 14.5}, "top_over_its_two_ends_eV": {"r²SCAN": [0.37, 0.89]}, "top_over_the_lowest_form_eV": {"r²SCAN": 1.43}}, {"hop": 5, "between_forms": ["J", "D"], "atoms_that_move_A": [["Si", 1.92], ["Si", 1.33], ["Si", 0.84]], "Si_at_the_top": {"height_A": 0.64, "neighbours_A": {"Si": [2.15, 2.33], "W": [2.31]}, "next_atom_beyond_those_A": 2.61, "Voronoi_volume_A3": 14.8}, "top_over_its_two_ends_eV": {"r²SCAN": [1.06, 1.97]}, "top_over_the_lowest_form_eV": {"r²SCAN": 2.12}}], "lowest_route_along_[1-10]": {"hops_in_a_repeat": 1, "repeat_A": {"[1-10]": 4.54, "[11-1]": 0.0}, "highest_hop": 2, "migration_barrier_eV": {"r²SCAN": 1.31, "PBEsol": 1.34, "RPBE": 1.23}}, "lowest_route_along_[11-1]": {"hops_in_a_repeat": 6, "repeat_A": {"[1-10]": 0.0, "[11-1]": 4.52}, "highest_hop": 5, "migration_barrier_eV": {"r²SCAN": 2.12, "PBEsol": 1.88, "RPBE": 1.83}}}], "result": {"in the perfect crystal": {"migration_barrier_eV": {"r²SCAN": 0.68, "PBEsol": 0.67, "RPBE": 0.62}}, "along [1-10]": {"migration_barrier_eV": {"r²SCAN": 1.31, "PBEsol": 1.34, "RPBE": 1.23}}, "along [11-1]": {"migration_barrier_eV": {"r²SCAN": 2.12, "PBEsol": 1.88, "RPBE": 1.83}}, "easiest_top_over_the_lowest_state_in_the_perfect_crystal_eV": {"r²SCAN": 0.04, "PBEsol": -0.04, "RPBE": 0.07}, "easiest_direction_less_the_perfect_crystal_eV": {"r²SCAN": 0.63, "PBEsol": 0.67, "RPBE": 0.61}, "with_the_segregation_energy_counted": {"about": "That difference plus the segregation energy is the change in the activation energy of the flux that this defect carries, while it's dilute and in equilibrium with the perfect crystal. A strongly bound one soon fills its sites, and then gains less. Another defect may carry more.", "easiest_direction_less_the_perfect_crystal_eV": {"r²SCAN": -0.64, "PBEsol": -0.71, "RPBE": -0.55}, "agreement": "The methods agree on the sign. In r²SCAN, PBEsol and RPBE that flux has a lower activation energy along the boundary. They span 0.16 eV, or 23% of the largest."}, "log10_rates": {"about": "The common logarithm of (kT/h) exp(−E/kT), per second, with that migration barrier as E. The prefactor is assumed, and entropies and correlation are left out, so it may be off by a few powers of ten. It's for a defect that is already there.", "at_100_C": {"easiest direction": {"r²SCAN": -4.8, "PBEsol": -5.2, "RPBE": -3.7, "spread": 1.5}, "perfect crystal": {"r²SCAN": 3.7, "PBEsol": 3.8, "RPBE": 4.5, "spread": 0.8}}, "at_400_C": {"easiest direction": {"r²SCAN": 3.3, "PBEsol": 3.1, "RPBE": 3.9, "spread": 0.8}, "perfect crystal": {"r²SCAN": 8.1, "PBEsol": 8.1, "RPBE": 8.5, "spread": 0.4}}}}, "structures": {"of": "the Si vacancy, at the boundary, relaxed in r²SCAN", "cell_A": [[9.0838, 0.0, 0.0], [4.5419, 9.0292, 0.0], [0.0, 0.0, 28.2656]], "boundary_at_z_A": 14.13, "symbols": "W W W W Si Si Si Si Si Si Si Si Si Si Si Si Si Si Si Si W W W W W W W W W W W W W W W W W W W W W W W W W W W W W W W W W W W W W W W W W W W W W W W W W W W W Si Si Si Si Si Si Si Si Si Si Si Si Si Si Si Si Si Si Si Si Si Si Si Si Si Si Si Si Si Si Si Si Si Si Si Si Si Si Si Si Si Si Si Si Si Si Si Si Si Si Si Si Si Si Si Si Si Si Si Si Si Si Si Si Si Si Si Si Si Si Si Si Si Si Si Si Si Si Si Si Si Si Si Si Si Si Si Si Si Si Si Si Si Si Si", "lowest_form_A": [[1.14, 0.5, 0.0], [5.68, 0.5, 0.0], [5.68, 5.01, 0.0], [10.22, 5.01, 0.0], [3.41, 3.99, 1.12], [1.14, 2.72, 1.34], [1.14, 2.72, 26.92], [3.41, 3.99, 27.15], [7.95, 3.99, 1.12], [5.68, 2.72, 1.34], [5.68, 2.72, 26.92], [7.95, 3.99, 27.15], [7.95, 8.51, 1.12], [5.68, 7.23, 1.34], [5.68, 7.23, 26.92], [7.95, 8.51, 27.15], [12.49, 8.51, 1.12], [10.22, 7.23, 1.34], [10.22, 7.23, 26.92], [12.49, 8.51, 27.15], [3.41, 1.68, 2.22], [1.14, 2.81, 4.12], [3.41, 3.95, 6.12], [1.14, 0.57, 8.08], [3.41, 1.7, 10.05], [1.13, 2.88, 11.94], [3.39, 3.98, 14.14], [1.13, 2.81, 16.27], [3.4, 1.69, 18.21], [1.13, 0.55, 20.19], [3.4, 3.94, 22.14], [1.14, 2.8, 24.15], [3.41, 1.68, 26.05], [7.95, 1.68, 2.22], [5.68, 2.81, 4.11], [7.95, 3.95, 6.12], [5.68, 0.57, 8.04], [7.94, 1.7, 10.05], [5.68, 2.82, 11.93], [7.96, 3.98, 14.14], [5.68, 2.81, 16.34], [7.95, 1.69, 18.21], [5.68, 0.56, 20.22], [7.95, 3.94, 22.14], [5.68, 2.8, 24.16], [7.95, 1.68, 26.05], [7.95, 6.19, 2.22], [5.68, 7.33, 4.11], [7.95, 8.47, 6.12], [5.68, 5.09, 8.05], [7.95, 6.22, 10.04], [5.68, 7.3, 11.95], [8.05, 8.48, 14.16], [5.68, 7.33, 16.28], [7.95, 6.2, 18.22], [5.68, 5.07, 20.22], [7.95, 8.46, 22.14], [5.68, 7.32, 24.15], [7.95, 6.19, 26.04], [12.49, 6.19, 2.22], [10.22, 7.33, 4.11], [12.49, 8.47, 6.12], [10.22, 5.08, 8.04], [12.48, 6.22, 10.04], [10.22, 7.34, 11.94], [12.39, 8.48, 14.16], [10.22, 7.32, 16.34], [12.49, 6.2, 18.22], [10.22, 5.07, 20.22], [12.49, 8.46, 22.14], [10.22, 7.32, 24.15], [12.49, 6.19, 26.04], [1.14, 0.54, 2.78], [3.41, 3.95, 3.57], [3.4, 1.69, 4.78], [1.14, 0.55, 5.46], [1.14, 2.82, 6.75], [3.4, 1.69, 7.45], [3.4, 3.97, 8.74], [1.13, 2.81, 9.41], [1.14, 0.59, 10.8], [3.42, 3.96, 11.4], [3.3, 1.73, 12.82], [1.13, 0.43, 14.62], [3.36, 1.74, 15.44], [3.41, 3.94, 16.86], [1.13, 0.56, 17.51], [1.13, 2.79, 18.84], [3.4, 3.95, 19.52], [3.4, 1.68, 20.82], [1.13, 2.81, 21.51], [1.14, 0.54, 22.81], [3.4, 1.68, 23.49], [3.41, 3.94, 24.7], [1.14, 0.54, 25.48], [5.68, 0.54, 2.78], [7.95, 3.95, 3.57], [7.95, 1.69, 4.78], [5.68, 0.55, 5.44], [5.68, 2.83, 6.74], [7.95, 1.69, 7.45], [7.95, 3.97, 8.74], [5.68, 2.83, 9.4], [5.68, 0.56, 10.6], [7.94, 3.96, 11.4], [8.05, 1.73, 12.82], [5.68, 0.52, 13.01], [5.68, 0.49, 15.25], [7.99, 1.74, 15.44], [7.94, 3.94, 16.86], [5.68, 0.55, 17.66], [5.68, 2.82, 18.87], [7.95, 3.95, 19.52], [7.95, 1.68, 20.82], [5.68, 2.82, 21.52], [5.68, 0.54, 22.82], [7.95, 1.68, 23.49], [7.95, 3.94, 24.7], [5.68, 0.54, 25.49], [5.68, 5.06, 2.78], [7.95, 8.46, 3.57], [7.95, 6.2, 4.78], [5.68, 5.07, 5.45], [5.68, 7.35, 6.75], [7.95, 6.21, 7.44], [7.94, 8.49, 8.77], [5.68, 7.36, 9.43], [5.68, 5.11, 10.62], [7.9, 8.5, 11.47], [7.94, 6.3, 12.8], [5.68, 5.01, 13.02], [5.68, 5.0, 15.24], [7.95, 6.28, 15.46], [7.93, 8.48, 16.84], [5.68, 5.09, 17.65], [5.68, 7.34, 18.84], [7.94, 8.47, 19.51], [7.95, 6.19, 20.83], [5.68, 7.33, 21.51], [5.68, 5.06, 22.82], [7.95, 6.2, 23.49], [7.95, 8.45, 24.7], [5.68, 5.05, 25.49], [10.22, 5.06, 2.78], [12.49, 8.46, 3.57], [12.49, 6.2, 4.78], [10.22, 5.07, 5.44], [10.22, 7.34, 6.75], [12.49, 6.21, 7.44], [12.5, 8.49, 8.77], [10.22, 7.34, 9.4], [10.22, 5.07, 10.6], [12.53, 8.5, 11.47], [12.49, 6.3, 12.8], [10.22, 5.05, 13.02], [10.22, 5.01, 15.24], [12.48, 6.28, 15.46], [12.5, 8.48, 16.84], [10.22, 5.05, 17.66], [10.22, 7.32, 18.87], [12.5, 8.47, 19.51], [12.49, 6.19, 20.83], [10.22, 7.33, 21.52], [10.22, 5.05, 22.82], [12.49, 6.2, 23.49], [12.49, 8.45, 24.7], [10.22, 5.05, 25.49]], "top_of_the_easiest_route_A": [[1.14, 0.5, 0.0], [5.68, 0.5, 0.0], [5.68, 5.01, 0.0], [10.22, 5.01, 0.0], [3.41, 3.99, 1.12], [1.14, 2.72, 1.34], [1.14, 2.72, 26.92], [3.41, 3.99, 27.15], [7.95, 3.99, 1.12], [5.68, 2.72, 1.34], [5.68, 2.72, 26.92], [7.95, 3.99, 27.15], [7.95, 8.51, 1.12], [5.68, 7.23, 1.34], [5.68, 7.23, 26.92], [7.95, 8.51, 27.15], [12.49, 8.51, 1.12], [10.22, 7.23, 1.34], [10.22, 7.23, 26.92], [12.49, 8.51, 27.15], [3.41, 1.68, 2.22], [1.14, 2.82, 4.11], [3.41, 3.96, 6.11], [1.14, 0.58, 8.05], [3.41, 1.72, 10.03], [1.19, 2.89, 11.9], [3.4, 3.98, 14.14], [1.14, 2.79, 16.32], [3.4, 1.67, 18.23], [1.13, 0.54, 20.22], [3.41, 3.93, 22.15], [1.14, 2.8, 24.16], [3.41, 1.67, 26.05], [7.95, 1.68, 2.22], [5.68, 2.82, 4.11], [7.95, 3.96, 6.12], [5.68, 0.58, 8.05], [7.95, 1.7, 10.04], [5.62, 2.89, 11.9], [7.95, 4.01, 14.19], [5.67, 2.79, 16.32], [7.95, 1.67, 18.23], [5.68, 0.54, 20.22], [7.95, 3.93, 22.15], [5.68, 2.8, 24.16], [7.95, 1.67, 26.05], [7.95, 6.2, 2.22], [5.68, 7.33, 4.11], [7.95, 8.47, 6.12], [5.68, 5.1, 8.04], [7.95, 6.24, 10.06], [5.65, 7.38, 11.96], [7.95, 8.46, 14.2], [5.67, 7.3, 16.34], [7.95, 6.18, 18.24], [5.68, 5.06, 20.23], [7.95, 8.45, 22.15], [5.68, 7.31, 24.16], [7.95, 6.19, 26.05], [12.49, 6.2, 2.22], [10.22, 7.33, 4.11], [12.49, 8.48, 6.11], [10.22, 5.1, 8.04], [12.49, 6.23, 10.02], [10.24, 7.38, 11.96], [12.49, 8.42, 14.25], [10.22, 7.3, 16.34], [12.49, 6.18, 18.24], [10.22, 5.06, 20.23], [12.49, 8.45, 22.15], [10.22, 7.31, 24.16], [12.49, 6.19, 26.05], [1.14, 0.55, 2.78], [3.41, 3.95, 3.56], [3.41, 1.69, 4.77], [1.14, 0.56, 5.44], [1.13, 2.84, 6.74], [3.41, 1.7, 7.43], [3.4, 3.98, 8.73], [1.12, 2.85, 9.39], [1.22, 0.59, 10.64], [3.4, 3.99, 11.38], [3.41, 1.75, 12.82], [1.2, 0.42, 15.01], [3.4, 1.74, 15.42], [3.4, 3.92, 16.88], [1.13, 0.54, 17.58], [1.14, 2.79, 18.86], [3.41, 3.93, 19.54], [3.41, 1.66, 20.83], [1.13, 2.8, 21.53], [1.14, 0.53, 22.82], [3.41, 1.67, 23.49], [3.41, 3.93, 24.7], [1.14, 0.54, 25.49], [5.68, 0.55, 2.78], [7.95, 3.95, 3.57], [7.95, 1.7, 4.78], [5.68, 0.56, 5.44], [5.68, 2.84, 6.74], [7.95, 1.71, 7.46], [7.95, 3.99, 8.77], [5.69, 2.85, 9.39], [5.59, 0.59, 10.64], [7.95, 3.9, 11.49], [9.32, 0.86, 12.82], [6.58, 0.87, 12.82], [5.61, 0.42, 15.01], [7.95, 1.74, 15.44], [7.95, 3.92, 16.87], [5.68, 0.54, 17.58], [5.68, 2.79, 18.86], [7.95, 3.93, 19.53], [7.95, 1.67, 20.83], [5.68, 2.8, 21.53], [5.68, 0.53, 22.82], [7.95, 1.67, 23.49], [7.95, 3.93, 24.7], [5.68, 0.54, 25.49], [5.68, 5.06, 2.78], [7.95, 8.46, 3.57], [7.95, 6.21, 4.78], [5.68, 5.07, 5.44], [5.68, 7.35, 6.74], [7.95, 6.22, 7.44], [7.95, 8.49, 8.76], [5.68, 7.36, 9.41], [5.68, 5.13, 10.61], [7.95, 8.54, 11.55], [7.95, 6.31, 12.81], [5.69, 5.05, 13.02], [5.68, 4.99, 15.25], [7.95, 6.26, 15.46], [7.95, 8.46, 16.86], [5.68, 5.05, 17.67], [5.68, 7.32, 18.87], [7.95, 8.45, 19.52], [7.95, 6.18, 20.84], [5.68, 7.32, 21.53], [5.68, 5.05, 22.83], [7.95, 6.19, 23.5], [7.95, 8.45, 24.7], [5.68, 5.05, 25.49], [10.22, 5.06, 2.78], [12.49, 8.47, 3.56], [12.49, 6.21, 4.77], [10.22, 5.07, 5.44], [10.22, 7.35, 6.74], [12.49, 6.22, 7.42], [12.49, 8.49, 8.72], [10.21, 7.36, 9.41], [10.21, 5.13, 10.61], [12.49, 8.42, 11.28], [12.49, 6.3, 12.82], [10.2, 5.05, 13.02], [10.21, 4.99, 15.25], [12.49, 6.23, 15.51], [12.49, 8.46, 16.88], [10.22, 5.05, 17.67], [10.22, 7.32, 18.87], [12.49, 8.46, 19.53], [12.49, 6.18, 20.84], [10.22, 7.32, 21.53], [10.22, 5.05, 22.83], [12.49, 6.19, 23.5], [12.49, 8.45, 24.7], [10.22, 5.05, 25.49]]}, "run_times": ["search for forms and paths on the learned potential PET-MAD, 2 runs (167 atoms): 2,172 to 8,302 s each on 16 vCPUs (AMD EPYC, Intel Xeon).", "r²SCAN relaxations of forms, paths and saddles in the DFT code, 57 runs (80 to 167 atoms): 113 to 3,125 s each on 8 vCPUs (AMD EPYC, AMD EPYC 9755, Intel Xeon).", "search for forms and paths on the learned potential PET-MAD, 20 runs (80 to 167 atoms): 2 to 4,088 s each on 8 vCPUs (AMD EPYC, Intel Xeon).", "r²SCAN single point, with a search for lower electronic states, in the DFT code, 7 runs (167 atoms): 320 to 657 s each on 16 vCPUs (AMD EPYC, Intel Xeon).", "r²SCAN single point, with a search for lower electronic states, in the DFT code, 8 runs (167 atoms): 32 to 49 s each on one H100.", "PBEsol stresses of the perfect crystal, for its lattice, in the DFT code (3 atoms): 22 s on 16 vCPUs (AMD EPYC).", "PBEsol single point, with a search for lower electronic states, in the DFT code, 2 runs (167 atoms): 324 to 839 s each on 16 vCPUs (Intel Xeon).", "PBEsol single point, with a search for lower electronic states, in the DFT code, 2 runs (167 atoms): 19 to 26 s each on one H100.", "RPBE stresses of the perfect crystal, for its lattice, in the DFT code (3 atoms): 25 s on 16 vCPUs (AMD EPYC).", "RPBE single point, with a search for lower electronic states, in the DFT code, 2 runs (167 atoms): 261 to 378 s each on 16 vCPUs (AMD EPYC, Intel Xeon).", "RPBE single point, with a search for lower electronic states, in the DFT code, 2 runs (167 atoms): 21 to 28 s each on one H100.", "r²SCAN single point, with a search for lower electronic states, in the DFT code (168 atoms): 41 s on one H200.", "PBEsol single point, with a search for lower electronic states, in the DFT code (168 atoms): 23 s on one H200.", "RPBE single point, with a search for lower electronic states, in the DFT code (168 atoms): 29 s on one H200.", "r²SCAN single point, with a search for lower electronic states, in the DFT code, 9 runs (80 to 81 atoms): 194 to 305 s each on 8 vCPUs (AMD EPYC).", "PBEsol single point, with a search for lower electronic states, in the DFT code, 3 runs (80 to 81 atoms): 87 to 138 s each on 8 vCPUs (AMD EPYC).", "RPBE single point, with a search for lower electronic states, in the DFT code, 3 runs (80 to 81 atoms): 119 to 132 s each on 8 vCPUs (AMD EPYC)."]}